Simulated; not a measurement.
{"formula": "LuAgP2S6", "space_group": "P-31c", "property": "band gap", "method": {"name": "HSE06, without phonons or spin–orbit coupling, but for the values that name the coupling", "program": "dft", "known_error": "In our tests on 80 compounds of Cu or Ag, HSE06 missed the measured gap by 0.35 eV on average, and was usually too narrow."}, "notes": ["HSE06's band edges were sought on its k-mesh, at points where the ground state's bands lie at or near their edges, and where its own levels pointed to a narrower gap. So a place that symmetry doesn't fix is usually taken from those bands, and is only rough.", "Coordinates of k are in the reciprocal axes of the conventional cell."], "values": {"band_gap_eV": 3.29, "gap_type": "indirect", "valence_top_at": "near k = (0.23, 0.23, 0.21)", "conduction_bottom_at": "near k = (0.64, −0.29, 0.11)", "least_direct_gap_eV": 3.34, "least_direct_gap_at": "near k = (0.29, 0.29, 0.06)", "band_gap_with_spin_orbit_eV": 3.27}, "structure": {"cell": {"a": 6.246, "c": 12.963}, "sites": [["Ag", "2c", "1/3", "2/3", 0.25], ["Lu", "2a", 0, 0, 0.25], ["P", "4f", "1/3", "2/3", 0.664], ["S", "12i", 0.0294, 0.348, 0.6197]], "relaxed_in": "r²SCAN+rVV10", "starting_structure": "a guess, made by putting other elements into another crystal's structure, and relaxing or resizing it with learned potentials"}, "ground_state": {"method": "r²SCAN+rVV10", "program": "dft", "energy_above_hull_meV_per_atom": 0, "band_gap_eV": 2.55, "magnetic_order": "none"}, "notes_on_the_results": {"notes": ["At their nearest, the two edges' k-points lie 0.25 Å⁻¹ apart.", "The gap with spin–orbit coupling is HSE06's, less the 0.02 eV that the coupling takes from the gap in r²SCAN on this structure."]}, "run_times": {"this_property": ["HSE06 single point with band energies (20 atoms, 32 k-points, bands at 3 k-points): 32 s on 16 vCPUs (AMD EPYC).", "r²SCAN single point, 2 runs (20 atoms): 15 s (32 k-points) and 24 s (108 k-points) on 4 vCPUs (Intel Xeon).", "r²SCAN single point with band energies, 3 runs (20 atoms, 32 k-points): from 9 s (bands at 32 k-points) to 12 s (bands at 25 k-points) on 16 vCPUs, summing to 31 s.", "r²SCAN+SOC single point with band energies (20 atoms, 32 k-points, with a search for the band edges over many further k-points): 16 s on 16 vCPUs (AMD EPYC).", "Together these used 24 vCPU-minutes.", "Of these, the runs added for a study of the band edges with spin–orbit coupling (methods run: r²SCAN, r²SCAN+SOC) used 15 vCPU-minutes.", "A calculation may also rest on runs that weren't added for it."]}}